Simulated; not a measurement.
{"material": "amorphous Ge₂₁As₇Te₇₂", "family": "chalcogenide glasses", "design": {"Ge": 21, "As": 7, "Sb": 0, "Si": 0, "Ga": 0, "chalcogens": {"Te": 100}}, "nominal_atomic_percent": {"Ge": 21, "As": 7, "Te": 72.0}, "method": "One small cell of this glass, which a learned potential quenched from the melt. r²SCAN-D3 in the DFT code relaxed the atoms without spin, in a cell whose volume the potential had set, and HSE06 was run on the result. A gap lies between a cell's highest filled and lowest empty levels at Γ. The gap without tail states leaves about four orbitals per hundred atoms out of each band. The formation energy is from the elements' crystals, with no correction. The quench is many orders of magnitude faster than any real melt's, and the glass has no hydrogen or pores, so a deposited film may be denser or lighter. This composition may crystallise or unmix when it is really melted. In tests r²SCAN-D3 lowered the potential's resting cells by 20 to 75 meV/atom, so the potential's structures are approximate.", "check_against_measurements": "None of these values has been checked against measurements.", "atoms_in_the_cell": {"As": 6, "Ge": 17, "Te": 59}, "shows_crystalline_order": false, "formation_energy_ev_per_atom": 0.053, "r2scan_gap_ev": 0.642, "r2scan_gap_without_tail_states_ev": 1.128, "hse06_gap_ev": 0.97, "hse06_gap_without_tail_states_ev": 1.477, "relaxation": {"converged": true, "steps": 22, "energy_change_ev": -3.551, "largest_force_left_ev_per_angstrom": 0.058}, "structure_from_the_learned_potential": {"cubic_cell_side_angstrom": 14.222, "positions_angstrom": {"As": [[0.317, 7.208, 11.989], [5.002, 10.143, 5.102], [6.396, 2.448, 5.124], [11.095, 13.156, 7.554], [10.541, 8.329, 11.867], [2.74, 6.976, 4.752]], "Ge": [[4.881, 9.023, 10.017], [6.642, 7.689, 2.543], [4.753, 12.726, 11.335], [7.602, 5.11, 13.847], [11.785, 10.041, 5.195], [13.996, 6.35, 1.931], [12.125, 13.943, 5.436], [10.559, 12.599, 12.384], [7.713, 10.751, 10.856], [9.991, 4.698, 6.447], [13.687, 2.324, 3.258], [7.024, 1.827, 7.442], [8.427, 4.235, 9.614], [1.242, 8.976, 4.911], [8.178, 14.119, 3.017], [4.046, 5.966, 12.15], [11.846, 0.895, 2.189]], "Te": [[10.126, 1.269, 4.333], [3.31, 4.076, 7.587], [11.349, 2.833, 0.453], [8.134, 8.494, 4.592], [2.108, 5.497, 1.074], [12.321, 12.601, 0.119], [12.009, 6.201, 0.222], [0.125, 1.151, 5.511], [5.092, 10.304, 12.355], [9.144, 11.959, 1.909], [12.626, 4.274, 7.415], [1.305, 5.692, 6.569], [2.504, 1.958, 11.353], [7.794, 7.691, 0.194], [9.574, 2.386, 7.965], [10.722, 0.612, 11.059], [3.069, 0.797, 8.896], [1.877, 5.411, 10.764], [6.899, 5.004, 5.402], [9.407, 4.439, 12.038], [1.335, 2.112, 1.409], [5.928, 6.713, 10.519], [13.439, 12.502, 8.504], [0.085, 8.92, 2.55], [8.612, 3.858, 1.811], [2.158, 12.36, 2.205], [6.742, 13.486, 7.602], [9.853, 11.049, 6.608], [3.999, 0.311, 13.086], [6.729, 9.957, 8.449], [12.41, 7.064, 10.352], [4.657, 9.401, 2.58], [5.566, 5.335, 2.943], [6.022, 3.15, 9.451], [10.668, 8.321, 3.554], [7.111, 1.574, 1.283], [0.247, 13.026, 12.671], [5.235, 4.015, 13.437], [3.765, 2.43, 5.399], [12.563, 4.028, 10.16], [7.23, 13.466, 10.49], [2.861, 12.362, 9.572], [1.073, 9.556, 10.973], [2.577, 8.726, 8.77], [6.099, 13.348, 4.476], [4.675, 7.793, 6.33], [4.688, 13.479, 1.85], [13.915, 2.647, 13.444], [1.816, 11.114, 13.94], [2.582, 11.168, 5.487], [13.081, 4.834, 3.897], [3.295, 7.686, 14.003], [13.558, 8.854, 6.698], [9.018, 6.391, 8.289], [13.233, 0.785, 9.884], [10.646, 10.631, 10.55], [12.018, 8.949, 13.943], [12.888, 11.998, 3.853], [8.221, 12.612, 13.574]]}}, "structure_relaxed_by_dft": {"cubic_cell_side_angstrom": 14.222, "positions_angstrom": {"As": [[0.461, 7.442, 12.318], [4.476, 10.434, 5.083], [7.145, 2.896, 5.038], [10.822, 13.129, 7.537], [10.455, 8.137, 11.791], [2.826, 7.071, 4.378]], "Ge": [[4.691, 8.871, 9.899], [6.363, 7.802, 2.656], [4.57, 12.652, 10.851], [7.284, 4.998, 13.957], [11.615, 9.95, 5.175], [13.756, 6.2, 2.036], [11.755, 13.865, 5.395], [10.349, 12.292, 12.485], [7.522, 10.443, 10.912], [11.197, 4.415, 6.765], [13.239, 2.613, 3.723], [7.559, 1.903, 7.242], [8.63, 4.302, 9.488], [0.95, 8.741, 4.702], [8.468, 14.129, 2.736], [3.821, 5.932, 12.422], [12.335, 0.91, 1.975]], "Te": [[10.1, 1.33, 4.218], [3.822, 4.38, 7.323], [12.536, 2.658, 14.185], [7.857, 8.736, 4.634], [1.986, 5.346, 1.434], [12.156, 12.359, 0.13], [11.901, 5.935, 0.187], [13.504, 1.416, 6.088], [4.58, 10.326, 12.08], [9.338, 11.766, 2.011], [13.468, 4.48, 8.248], [1.62, 5.184, 5.785], [1.912, 1.655, 10.627], [7.526, 7.587, 0.339], [10.011, 2.363, 8.277], [10.221, 0.237, 11.066], [3.228, 0.973, 8.316], [1.633, 5.421, 11.098], [7.406, 5.478, 5.49], [9.2, 4.555, 12.058], [1.588, 2.842, 3.009], [5.711, 6.664, 10.814], [13.212, 12.64, 8.528], [13.978, 8.798, 2.315], [8.622, 3.745, 1.587], [2.739, 13.545, 2.154], [7.159, 13.602, 6.825], [9.793, 10.88, 6.753], [3.788, 0.429, 12.411], [6.724, 9.543, 8.454], [12.553, 7.156, 10.427], [4.454, 9.613, 2.553], [5.491, 5.455, 3.39], [6.297, 3.074, 9.237], [10.361, 8.411, 3.448], [8.298, 1.203, 0.413], [0.331, 12.852, 12.897], [4.871, 3.959, 13.76], [4.588, 2.44, 5.471], [12.192, 4.39, 10.714], [7.121, 13.157, 10.444], [3.094, 12.45, 8.694], [0.91, 9.653, 10.892], [2.338, 8.772, 8.688], [6.189, 13.802, 4.049], [4.426, 8.068, 6.244], [5.198, 0.107, 1.07], [0.744, 1.275, 0.746], [1.855, 11.484, 0.541], [1.952, 11.142, 5.046], [12.473, 5.122, 4.113], [2.885, 7.729, 14.046], [13.314, 8.584, 6.569], [9.53, 6.257, 7.96], [12.95, 0.436, 10.48], [10.534, 10.488, 10.535], [11.613, 8.759, 14.049], [12.701, 11.958, 3.895], [8.031, 12.182, 13.765]]}}, "run_times": ["a learned potential's quench at 0.5 K/ps in LAMMPS, 4 melts to a run, 4 runs (400 atoms): 6,680 to 6,703 s each on 4 vCPUs (AMD EPYC).", "a learned potential's quench of 6 small cells in LAMMPS (81 atoms): 239 s on 4 vCPUs (AMD EPYC).", "r²SCAN-D3 relaxation, 6 runs (78 to 82 atoms): 247 to 525 s each on 16 vCPUs (AMD EPYC, Intel Xeon).", "r²SCAN-D3 single point, 6 runs (78 to 82 atoms): 10 to 41 s each on 16 vCPUs (AMD EPYC, Intel Xeon).", "HSE06 single point, 6 runs (78 to 82 atoms): 28 to 47 s each on 16 vCPUs (AMD EPYC)."]}